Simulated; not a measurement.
{"series": "Adsorption of C2H4 on the hydroxylated (100) faces of Si and Ge", "what_changes": "the share of Ge", "about": "These values are gathered from the members' own records, and the series may have further members that aren't given here. A pair of members is compared in the methods that have both. The methods disagree on it if two put it in opposite orders, each by more than any stated margin, and it's otherwise too close to tell if one is within that margin. Signs are counted likewise. A percentage is null where the mean size is within the margin. Agreement between methods doesn't show that they're right.", "quantities": [{"quantity": "adsorption energy, in eV", "methods_and_checks": ["Plane-wave PAW DFT, with one adsorbate in a periodic slab's cell. A learned potential proposed the poses, r²SCAN+rVV10 relaxed the best, and the other functionals took its lowest structure, which they relaxed again on metals and left as it was elsewhere, so another form may be lower in them. Each value is for the lowest structure found in which the adsorbate stays whole, counted from the clean slab and the free adsorbate, and is negative for binding. A member that reacted in every start, or in effect in its lowest structure, is missing. Reactions weren't searched for and no barrier was calculated, so a member with no remark on a lower product may be only metastable too. Members can also differ in their cell, as each one's coverage shows, and unlike surfaces in their slab's thickness and in how fully they're ended."], "members": [{"member": "Si(100)-(2×1), with one OH and one H on each dimer, and every OH on the same side of the row", "note": "0.8 per nm²; no bond to the surface; counted from a metastable form of the clean slab; the search also met a lower product of a reaction, at -1.37 eV in r²SCAN+rVV10; its class is unchecked against measurements", "r²SCAN+rVV10": -0.31, "rev-vdW-DF2": -0.29, "RPBE-D3": -0.31, "HSE06-D3": -0.33, "ωB97M-V": -0.31}, {"member": "Si₀.₅Ge₀.₅(100), with OH on each dimer's Si and H on its Ge, on alternate sides of the row", "note": "0.8 per nm²; no bond to the surface; the search also met a lower product of a reaction, at -1.33 eV in r²SCAN+rVV10; its class is unchecked against measurements", "r²SCAN+rVV10": -0.32, "rev-vdW-DF2": -0.31, "RPBE-D3": -0.33, "HSE06-D3": -0.37, "ωB97M-V": -0.32}, {"member": "Ge(100)-(2×1), with one OH and one H on each dimer, and every OH on the same side of the row", "note": "0.8 per nm²; no bond to the surface; the search also met a lower product of a reaction, at -1.01 eV in r²SCAN+rVV10; its class is unchecked against measurements", "r²SCAN+rVV10": -0.33, "rev-vdW-DF2": -0.31, "RPBE-D3": -0.32, "HSE06-D3": -0.33, "ωB97M-V": -0.3}], "agreement": {"margin": 0.05, "all methods": {"on_each_member's_sign": {"agree": 3, "disagree": 0}, "on_each_pair's_order": {"agree": 0, "disagree": 0, "too_close_to_tell": 3}}, "rev-vdW-DF2 against r²SCAN+rVV10": {"on_each_member's_sign": {"agree": 3, "disagree": 0}, "on_each_pair's_order": {"agree": 0, "disagree": 0, "too_close_to_tell": 3}, "mean_difference": 0.0167, "mean_absolute_difference_as_percent_of_the_mean_size": 5.2, "mean_absolute_difference_in_changes_between_members_as_percent_of_their_mean_size": null}, "RPBE-D3 against r²SCAN+rVV10": {"on_each_member's_sign": {"agree": 3, "disagree": 0}, "on_each_pair's_order": {"agree": 0, "disagree": 0, "too_close_to_tell": 3}, "mean_difference": 0.0, "mean_absolute_difference_as_percent_of_the_mean_size": 2.1, "mean_absolute_difference_in_changes_between_members_as_percent_of_their_mean_size": null}, "HSE06-D3 against r²SCAN+rVV10": {"on_each_member's_sign": {"agree": 3, "disagree": 0}, "on_each_pair's_order": {"agree": 0, "disagree": 0, "too_close_to_tell": 3}, "mean_difference": -0.0233, "mean_absolute_difference_as_percent_of_the_mean_size": 7.3, "mean_absolute_difference_in_changes_between_members_as_percent_of_their_mean_size": null}, "ωB97M-V against r²SCAN+rVV10": {"on_each_member's_sign": {"agree": 3, "disagree": 0}, "on_each_pair's_order": {"agree": 0, "disagree": 0, "too_close_to_tell": 3}, "mean_difference": 0.01, "mean_absolute_difference_as_percent_of_the_mean_size": 3.1, "mean_absolute_difference_in_changes_between_members_as_percent_of_their_mean_size": null}}}]}